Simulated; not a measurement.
{"property": "segregation of a dopant, solute or vacancy to a planar fault", "host": "SiC", "host_structure": "4H", "fault": "stacking fault (4,1) on (0 0 0 1)", "guest": "Zr on a site of Si, neutral", "series": ["Guests on sites of Si at the stacking fault (4,1) on (0 0 0 1) in 4H-SiC"], "definition": "A segregation energy is that of the cell with the guest at a site, less that with it at the reference, 9.8 Å from the fault's middle. A negative one means that the fault binds the guest. The fault's numbers are Zhdanov's, counted towards the Si face. The record is for this charge alone, which needn't be the stable one. The perfect crystal has two unlike sites, and the reference is the lower, which is cubic. Far from the fault the hexagonal one lies 0.254 eV higher in r²SCAN, and that much of such a site's energy isn't the fault's doing.", "method": "r²SCAN in VASP 6.6.1, with plane waves and PAW, in a fixed periodic cell of 216 sites, in which the faults lie 23 Å apart and the guest 10.7 Å from its images. The learned potential PET-MAD, which knows no charge, relaxed 24 starts, with the guest or its neighbours pushed off each site. r²SCAN relaxed every atom, from each ideal site, shaken and without symmetry. It took the PAW files C, Si and Zr_sv, and our own optimiser moved the atoms. Any Bader charges are critic2's, on VASP's grid, and any moments are within the PAW spheres. The plane waves had a cutoff of 500 eV, with Gaussian smearing of 0.01 eV, and energies are taken to zero width. The k-mesh was 2×2×1, shifted off Γ. Each final structure was run with and without spin, unless it had closed shells and a gap of over 0.4 eV, and the lower state kept. HSE06 and PBEsol repeated the main sites as single points on r²SCAN's structures, at 500 and 500 eV. The structures were scaled by 1.001 for PBEsol, which brings the pure host to that functional's own volume. HSE06 began from r²SCAN's spin, at the one k-point (¼, ¼, ¼) and with a coarser grid for the orbitals, and its energies add r²SCAN's change from those to its own mesh and grid. There is no spin–orbit coupling, and no vibration or temperature. Neighbours are listed out to 2.30 Å, or to 1.22 times the nearest one's distance if that is more. The clean fault's and the perfect crystal's values are from smaller cells, with their own meshes and cutoffs.", "known_errors": "No segregation energy has been checked against a measurement. Wider or longer cells moved ten guests' energies by 0.003 eV (3%) on average, and at most by 0.019. A search with about three times the starts, and harder shakes, changed one of 32 cases drawn at random by over 0.01 eV: an interstitial H, by 0.08. None of those guests had a lone pair. Any checks and tests that are quoted were made in another program, our DFT code, on like cells. On 33 cases in semiconductors, the two programs' segregation energies differed on average by 0.005 eV (2%) in r²SCAN and 0.004 (2%) in HSE06, and at most by 0.04 of 1.5 eV.", "segregation_energy_on_the_site_nearest_the_fault's_middle_eV": {"r2SCAN": 0.224, "HSE06": 0.226, "PBEsol": 0.18}, "agreement": "The methods agree on the sign. They span 0.046, or 22% of their mean size.", "lowest_site_near_the_fault": {"height_ang": -4.72, "segregation_energy_eV": {"r2SCAN": 0.01, "HSE06": 0.012, "PBEsol": 0.01}}, "sites": [{"height_ang": 0.31, "segregation_energy_eV": {"r2SCAN": 0.224, "HSE06": 0.226, "PBEsol": 0.18}, "r2SCAN": {"without_the_guest": {"stacking": "cubic", "neighbours_ang": "3 C at 1.883, 1 C at 1.888"}, "neighbours_ang": "3 C at 2.104, 1 C at 2.113", "move_off_the_site_ang": 0.01, "bader_charge_e": 2.0, "gap_on_a_mesh_that_misses_the_band_edges_eV": 2.48}}, {"height_ang": -2.21, "segregation_energy_eV": {"r2SCAN": 0.234, "HSE06": 0.238, "PBEsol": 0.19}, "r2SCAN": {"without_the_guest": {"stacking": "cubic", "neighbours_ang": "3 C at 1.883, 1 C at 1.888"}, "neighbours_ang": "3 C at 2.104, 1 C at 2.114", "move_off_the_site_ang": 0.0, "bader_charge_e": 2.0, "gap_on_a_mesh_that_misses_the_band_edges_eV": 2.48}}, {"height_ang": 2.82, "segregation_energy_eV": {"r2SCAN": 0.218}, "r2SCAN": {"without_the_guest": {"stacking": "hexagonal", "neighbours_ang": "3 C at 1.885, 1 C at 1.893"}, "neighbours_ang": "4 C at 2.106", "move_off_the_site_ang": 0.01, "bader_charge_e": 2.0, "gap_on_a_mesh_that_misses_the_band_edges_eV": 2.48}}, {"height_ang": -4.72, "segregation_energy_eV": {"r2SCAN": 0.01, "HSE06": 0.012, "PBEsol": 0.01}, "r2SCAN": {"without_the_guest": {"stacking": "cubic", "neighbours_ang": "3 C at 1.882, 1 C at 1.888"}, "neighbours_ang": "3 C at 2.107, 1 C at 2.137", "move_off_the_site_ang": 0.07, "bader_charge_e": 2.0, "gap_on_a_mesh_that_misses_the_band_edges_eV": 2.5}}, {"height_ang": -9.76, "role": "the reference", "stands_at_eV": 0.0, "r2SCAN": {"without_the_guest": {"stacking": "cubic", "neighbours_ang": "3 C at 1.882, 1 C at 1.887"}, "neighbours_ang": "3 C at 2.107, 1 C at 2.136", "move_off_the_site_ang": 0.07, "bader_charge_e": 2.0, "gap_on_a_mesh_that_misses_the_band_edges_eV": 2.56}}, {"height_ang": 10.38, "segregation_energy_eV": {"r2SCAN": 0.254}, "r2SCAN": {"without_the_guest": {"stacking": "hexagonal", "neighbours_ang": "3 C at 1.885, 1 C at 1.893"}, "neighbours_ang": "4 C at 2.106", "move_off_the_site_ang": 0.0, "bader_charge_e": 2.0, "gap_on_a_mesh_that_misses_the_band_edges_eV": 2.55}}], "relaxation_volume_at_the_reference_from_the_cell's_pressure_r2SCAN_ang3": 10.8, "clean_fault_r2SCAN": {"energy_mJ_per_m2": 15.2, "expansion_along_the_normal_ang": -0.001, "volume_for_each_site_ang3": 10.31}, "perfect_crystal_r2SCAN": {"space_group": "P6_3mc (186)", "unstrained_cell_to_which_the_indices_refer": {"a_ang": 3.076, "b_ang": 3.076, "c_ang": 10.071, "alpha": 90.0, "beta": 90.0, "gamma": 120.0}, "bulk_modulus_at_fixed_shape_and_sites_GPa": 228, "unstrained_gap_on_its_own_denser_mesh_eV": 2.61}, "structures_r2SCAN": {"about": "The atoms are those nearest the guest, in Å from it, with z along the fault's normal.", "cell_ang": [[9.228, -5.328, 0.0], [0.0, 10.655, 0.0], [0.0, 0.0, 22.658]], "at_a_height_of_0.31_ang": ["Zr 0.000 0.000 0.000", "C -1.715 -0.990 -0.709", "C 0.000 1.980 -0.709", "C 1.715 -0.990 -0.709", "C 0.000 0.000 2.113", "Si -1.570 -2.697 -0.013", "Si -3.120 -0.011 -0.013", "Si 1.550 2.708 -0.013", "Si 3.121 -0.011 -0.013", "Si 1.571 -2.696 -0.013", "Si -1.550 2.709 -0.013", "Si 0.000 -1.795 2.565", "Si -1.554 0.898 2.564", "Si 1.555 0.898 2.565", "Si -1.570 -0.906 -2.558", "Si 0.000 1.813 -2.558", "Si 1.570 -0.906 -2.558"], "at_the_reference": ["Zr 0.000 0.000 0.000", "C -1.740 1.005 -0.634", "C 0.000 -2.010 -0.634", "C 1.740 1.005 -0.633", "C 0.000 0.000 2.136", "C 0.000 0.000 -3.024", "Si 1.587 0.917 -2.474", "Si -1.587 0.917 -2.475", "Si 0.000 -1.833 -2.475", "Si -1.553 -2.714 0.066", "Si -3.127 0.012 0.066", "Si 1.574 2.702 0.066", "Si 3.127 0.012 0.066", "Si 1.554 -2.714 0.066", "Si -1.573 2.702 0.066", "Si -1.549 -0.894 2.625", "Si 0.000 1.789 2.625", "Si 1.549 -0.894 2.624"]}, "run_times": ["r²SCAN relaxation of the perfect crystal, in VASP (8 atoms): 614 s on 16 vCPUs (AMD EPYC).", "r²SCAN relaxation of a fault, with single points of it and of the perfect crystal, in VASP (18 atoms): 239 s on 32 vCPUs (AMD EPYC).", "a search of a guest's sites and forms on the learned potential PET-MAD (216 atoms): 122 s on 16 vCPUs (AMD EPYC).", "r²SCAN runs of the wide cell without a guest, in VASP, 2 runs (216 atoms): 400 to 3,154 s each on 32 vCPUs (AMD EPYC, Intel Xeon).", "r²SCAN relaxation and single point of a guest at one site, in VASP, 6 runs (216 atoms): 1,666 to 3,625 s each on 32 vCPUs (AMD EPYC, Intel Xeon).", "HSE06 single points on r²SCAN's structures, in VASP, 4 runs (216 atoms): 947 to 1,802 s each on 32 vCPUs (AMD EPYC, Intel Xeon).", "PBEsol search for the perfect crystal's volume, in VASP (8 atoms): 41 s on 16 vCPUs (AMD EPYC).", "PBEsol single points on r²SCAN's structures, in VASP, 4 runs (216 atoms): 142 to 278 s each on 32 vCPUs (AMD EPYC, Intel Xeon)."]}